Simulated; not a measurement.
{"step": "Ti(CH2)(CH3)* → Ti(CH3)* + CH2*", "face": "Al₃Ti(110)", "method": "r²SCAN+rVV10 single points in two plane-wave PAW programs, our DFT code and VASP 6.6.1 (at 600 eV, mostly on its GW or hard potentials, with real-space projectors and from a rough start in RPBE), on a saddle and the minima on its two sides, as rev-vdW-DF2 made them from a learned potential's path. They share the slab of 84 atoms, the k-mesh and the smearing. Both values are without spin, so that they can be compared. rev-vdW-DF2 found no moment at the saddle, though r²SCAN may have a lower, magnetic state. The minima needn't be the lowest states of the reactants and products, and a star marks what is adsorbed. This tests the programs, and says nothing of the functional's own error.", "bonded": {"before": "Ti to 5 Al and 1 Ti; C to 2 Al", "top": "Ti to 4 Al and 1 Ti; C to 2 Al", "after": "Ti to 4 Al and 1 Ti; C to 2 Al"}, "top_above_the_minimum_before_it_eV": {"our DFT code": 0.547, "VASP": 0.546, "difference": "0.001 eV, 0.2% of their mean size"}, "top_above_the_minimum_after_it_eV": {"our DFT code": 0.005, "VASP": 0.004, "difference": "0.001 eV, of values near zero"}, "run_times": ["r²SCAN+rVV10 single point on a slab in our DFT code, with a search for lower electronic states, 3 runs (92 atoms): 92 to 288 s each on 16 vCPUs (AMD EPYC, Intel Xeon)."]}